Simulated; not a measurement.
{"title": "F dissolved in CoAl, between its sites and at its vacancies", "series": ["F in intermetallic compounds, at vacancies", "F in intermetallic compounds, between the sites", "Light impurities in CoAl, at Al vacancies", "Light impurities in CoAl, at Co vacancies", "Light impurities in CoAl, between the sites"], "method": "Plane-wave PAW DFT in VASP 6.6.1, in a neutral periodic cell of the ideal crystal, of fixed size, with no spin–orbit coupling. The supercells have no spin, though PBEsol tested the guest's main structures for a moment. The learned potentials PET-MAD-S 1.6 and PET-OMAD-S 1.0 proposed structures and shaped the optimiser's steps, and give none of the values. r²SCAN relaxed them with quicker settings: a coarse 2×2×2 k-mesh, a smearing of 0.2 eV, a cutoff of 400 eV, and softer PAW datasets, some with fewer semicore shells. Those also gave the guest's force constants, by central differences with the host held still. Its final energies are single points at 500 eV, with the recommended or harder datasets, on a 5×5×5 mesh in the coarse mesh's density (Harris's energy), extrapolated from a smearing of 0.1 eV to none. For those each structure was given any symmetry that it had within 0.1 Å, and stretched to those datasets' lattice, which was relaxed at 800 eV. r²SCAN+rVV10, PBEsol and RPBE gave single points at those structures on the coarse mesh, stretched to each one's own lattice (for r²SCAN+rVV10 only to first order, by the pressure), and take r²SCAN's correction for the mesh and its force constants. Each relaxed its own gases and elements.", "search": "Each potential relaxed the guest from starts all over the crystal and within 2.8 Å of each vacancy, and shook the lowest forms. Forms with a neighbour of another element in the vacancy, and the guest at that neighbour's site, were also sought. r²SCAN screened the unlike low ones by single points, and relaxed the likeliest. A lower form can be missed, and the guest meets no other defect or guest. Twenty random cases were searched again, harder and from another seed but with the same potentials. They gave no lower interstitial, and one trap that was 0.04 eV lower. ", "definitions": "A solution energy is that of putting one guest atom in the crystal, in the lowest form found, and is positive where that costs energy. It's static unless it has the zero-point energies, of the guest and the gas alone. At a vacancy the guest may take the empty site or lie beside it, and the removed atom joins its own pure element (face-centred cubic Al; hexagonal close-packed Co), so those energies are lower in a crystal that is poor in that element, and the sites are not for one equilibrium. A binding energy is that gained when an interstitial guest meets a vacancy that is already there. A solubility is the guests per host atom in equilibrium with 1 bar of each named gas, for an ideal gas and guests that don't meet. Above about −2 it only says how far the guest's activity must fall for the solution to be dilute, and any compound that the guest forms with the host would cap it. Values at a temperature count the guest's own harmonic vibrations and its equivalent places, but not the host's vibrations, expansion, melting or changes of phase, which can be worth a decade or two. A relaxation volume is the defect's swelling of the crystal at a fixed shape: the rise in the cell's pressure times its volume, over the bulk modulus for an even scaling of the perfect crystal. A free crystal's can differ much where the crystal is anisotropic or its atoms shift under pressure, and a small one even in sign. The strain energy is roughly what the even swelling would release, and hasn't been taken off.", "known_errors": "We found no sound measurement for this sort of guest and host, so these values are unchecked. In tests, a still finer mesh moved solution and binding energies by up to 0.07 eV (6%) in eight cases, harder datasets at 600 eV by up to 0.04 eV (1%) in six, and a self-consistent density moved five solution energies by up to 0.03 eV (1%). Seventeen metals' vacancies were within 3% of a second program's. The fine mesh's own correction can be 0.6 eV (20 to 60%), so the other methods, which borrow it, aren't wholly independent. The cell's size wasn't tested. Relaxation volumes come from the coarse mesh, and were up to 12% off for five interstitials, and probably about 20% for copper's vacancy, though one doubtful test gave 50%.", "doubts": ["In tests with spin in another program, r²SCAN gave this crystal moments, alone or around a vacancy, which are probably an error of that functional. These runs leave them out.", "Some of these results are doubtful; see the notes after them."], "host": {"name": "CoAl", "structure": "CsCl type", "space_group": "Pm-3m (221)", "r²SCAN lattice constants, Å": [2.822, 2.822, 2.822], "r²SCAN bulk modulus, under a uniform stretch with no relaxation, GPa": 198, "supercell": "108 sites, about 12 Å or more from their images", "formation energy, eV per atom": {"r²SCAN": -0.57, "r²SCAN+rVV10": -0.56, "PBEsol": -0.63, "RPBE": -0.58}, "r²SCAN mean Bader charges, e": {"Co": -2.05, "Al": 2.05}}, "forms": {"as an interstitial": {"solution energy, eV": {"from F₂ gas": {"static": {"r²SCAN": 1.44, "r²SCAN+rVV10": 1.38, "PBEsol": 1.29, "RPBE": 1.53}, "with zero-point energies": {"r²SCAN": 1.49, "r²SCAN+rVV10": 1.42, "PBEsol": 1.33, "RPBE": 1.57}}, "from HF, leaving H₂": {"static": {"r²SCAN": 4.27, "r²SCAN+rVV10": 4.2, "PBEsol": 4.09, "RPBE": 4.23}, "with zero-point energies": {"r²SCAN": 4.23, "r²SCAN+rVV10": 4.16, "PBEsol": 4.05, "RPBE": 4.19}}}, "agreement": "r²SCAN, r²SCAN+rVV10, PBEsol and RPBE put the static solution energy from F₂ gas from 1.29 to 1.53 eV, a spread of 17% of r²SCAN's value.", "log₁₀ of the solubility in this form": {"under F₂": {"100 °C": {"r²SCAN": -23.6, "r²SCAN+rVV10": -22.8, "PBEsol": -21.5, "RPBE": -24.8}, "400 °C": {"r²SCAN": -14.7, "r²SCAN+rVV10": -14.3, "PBEsol": -13.6, "RPBE": -15.4}, "800 °C": {"r²SCAN": -10.6, "r²SCAN+rVV10": -10.3, "PBEsol": -9.8, "RPBE": -11.0}}, "under HF and H₂": {"100 °C": {"r²SCAN": -61.0, "r²SCAN+rVV10": -60.1, "PBEsol": -58.6, "RPBE": -60.6}, "400 °C": {"r²SCAN": -35.6, "r²SCAN+rVV10": -35.1, "PBEsol": -34.3, "RPBE": -35.4}, "800 °C": {"r²SCAN": -23.8, "r²SCAN+rVV10": -23.4, "PBEsol": -22.9, "RPBE": -23.6}}}, "r²SCAN's lowest form": {"form": "The guest lies 1.49 Å from the nearest site, which is one of Co.", "guest's nearest atoms' distances, Å": {"Al": [1.86, 1.86], "Co": [1.86, 1.86]}, "guest's Bader charge, e": -0.97, "guest's Bader volume, Å³": 8.0, "quanta of the guest's vibrations, meV": [36, 42, 73], "relaxation volume, Å³": 13.4, "strain energy of the fixed cell, eV": 0.09, "atoms around the guest (x y z from it, Å)": "Al -1.03 0.00 1.55; Al -1.03 0.00 -1.55; Co 0.55 -1.78 0.00; Co 0.55 1.78 0.00; Al 1.96 0.00 -1.46; Al 1.96 0.00 1.46; Co -2.36 1.45 0.00; Co -2.36 -1.45 0.00; Co 0.49 1.42 2.80; Co 0.49 -1.42 2.80; Co 0.49 1.42 -2.80; Co 0.49 -1.42 -2.80; Al -0.95 -2.87 -1.43; Al -0.95 -2.87 1.43; Al -0.95 2.87 -1.43; Al -0.95 2.87 1.43"}}, "at the Al vacancy": {"lone vacancy's formation energy, eV": {"r²SCAN": 3.24, "r²SCAN+rVV10": 3.32, "PBEsol": 3.2, "RPBE": 2.81}, "solution energy, with the making of the vacancy, eV": {"from F₂ gas": {"static": {"r²SCAN": 2.1, "r²SCAN+rVV10": 2.05, "PBEsol": 1.75, "RPBE": 1.9}, "with zero-point energies": {"r²SCAN": 2.11, "r²SCAN+rVV10": 2.05, "PBEsol": 1.75, "RPBE": 1.91}}, "from HF, leaving H₂": {"static": {"r²SCAN": 4.93, "r²SCAN+rVV10": 4.87, "PBEsol": 4.55, "RPBE": 4.6}, "with zero-point energies": {"r²SCAN": 4.85, "r²SCAN+rVV10": 4.79, "PBEsol": 4.47, "RPBE": 4.52}}}, "binding energy, eV": {"static": {"r²SCAN": 2.58, "r²SCAN+rVV10": 2.65, "PBEsol": 2.73, "RPBE": 2.44}, "with zero-point energies": {"r²SCAN": 2.62, "r²SCAN+rVV10": 2.69, "PBEsol": 2.77, "RPBE": 2.48}}, "agreement": "r²SCAN, r²SCAN+rVV10, PBEsol and RPBE put the static binding energy from 2.44 to 2.73 eV, a spread of 11% of r²SCAN's value.", "log₁₀ of the vacancies per host atom that would trap half of the guests": {"100 °C": {"r²SCAN": -36.5, "r²SCAN+rVV10": -37.5, "PBEsol": -38.6, "RPBE": -34.7}, "400 °C": {"r²SCAN": -20.9, "r²SCAN+rVV10": -21.5, "PBEsol": -22.1, "RPBE": -19.9}, "800 °C": {"r²SCAN": -13.7, "r²SCAN+rVV10": -14.1, "PBEsol": -14.5, "RPBE": -13.1}}, "in r²SCAN": {"form": "The guest lies 0.96 Å from the nearest site, which is one of Co. Site with no atom of its own within 0.7 Å: Co (1.0 Å from the guest). An atom of Co (3.0 Å from the guest) stands on a site of Al.", "guest's nearest atoms' distances, Å": {"Al": [2.01, 2.1, 2.1, 2.14], "Co": [2.03]}, "guest's Bader charge, e": -1.01, "guest's Bader volume, Å³": 9.5, "quanta of the guest's vibrations, meV": [14, 20, 38], "relaxation volume, Å³": 1.0, "strain energy of the fixed cell, eV": 0.0, "atoms around the guest (x y z from it, Å)": "Al -1.40 1.40 -0.35; Co 0.04 -0.04 -2.03; Al -1.41 -1.49 -0.44; Al 1.49 1.41 -0.44; Al 1.48 -1.48 -0.43; Co -1.31 1.31 2.30; Al -1.33 -1.35 2.32; Al 1.35 1.33 2.32; Co -2.86 -0.02 0.97; Co 0.02 2.86 0.97; Co 0.03 -2.92 0.96; Co 2.92 -0.03 0.96; Al 1.42 -1.42 2.33; Co -2.77 -0.03 -1.85; Co 0.03 2.77 -1.85; Co 0.04 -2.84 -1.85; Co 2.84 -0.04 -1.85"}}, "at the Co vacancy": {"lone vacancy's formation energy, eV": {"r²SCAN": 1.02, "r²SCAN+rVV10": 1.07, "PBEsol": 1.1, "RPBE": 0.94}, "solution energy, with the making of the vacancy, eV": {"from F₂ gas": {"static": {"r²SCAN": -0.35, "r²SCAN+rVV10": -0.4, "PBEsol": -0.31, "RPBE": -0.09}, "with zero-point energies": {"r²SCAN": -0.34, "r²SCAN+rVV10": -0.4, "PBEsol": -0.3, "RPBE": -0.08}}, "from HF, leaving H₂": {"static": {"r²SCAN": 2.48, "r²SCAN+rVV10": 2.42, "PBEsol": 2.49, "RPBE": 2.61}, "with zero-point energies": {"r²SCAN": 2.4, "r²SCAN+rVV10": 2.34, "PBEsol": 2.41, "RPBE": 2.53}}}, "binding energy, eV": {"static": {"r²SCAN": 2.81, "r²SCAN+rVV10": 2.85, "PBEsol": 2.69, "RPBE": 2.56}, "with zero-point energies": {"r²SCAN": 2.85, "r²SCAN+rVV10": 2.9, "PBEsol": 2.73, "RPBE": 2.6}}, "agreement": "r²SCAN, r²SCAN+rVV10, PBEsol and RPBE put the static binding energy from 2.56 to 2.85 eV, a spread of 10% of r²SCAN's value.", "log₁₀ of the vacancies per host atom that would trap half of the guests": {"100 °C": {"r²SCAN": -39.1, "r²SCAN+rVV10": -39.7, "PBEsol": -37.5, "RPBE": -35.7}, "400 °C": {"r²SCAN": -22.1, "r²SCAN+rVV10": -22.4, "PBEsol": -21.2, "RPBE": -20.2}, "800 °C": {"r²SCAN": -14.3, "r²SCAN+rVV10": -14.5, "PBEsol": -13.7, "RPBE": -13.1}}, "in r²SCAN": {"form": "The guest lies 0.95 Å from the nearest site, which is one of Co. Site with no atom of its own within 0.7 Å: Co (0.9 Å from the guest).", "guest's nearest atoms' distances, Å": {"Co": [2.03], "Al": [2.09, 2.09, 2.09, 2.09]}, "guest's Bader charge, e": -1.01, "guest's Bader volume, Å³": 9.6, "quanta of the guest's vibrations, meV": [16, 16, 37], "relaxation volume, Å³": 3.6, "strain energy of the fixed cell, eV": 0.01, "atoms around the guest (x y z from it, Å)": "Co -2.03 0.00 0.00; Al -0.43 1.45 1.45; Al -0.43 -1.45 -1.45; Al -0.43 -1.45 1.45; Al -0.43 1.45 -1.45; Al 2.32 -1.38 1.38; Al 2.32 1.38 -1.38; Al 2.32 1.38 1.38; Al 2.32 -1.38 -1.38; Co 0.95 0.00 2.90; Co 0.95 -2.90 0.00; Co 0.95 2.90 0.00; Co 0.95 0.00 -2.90; Co -1.86 0.00 -2.81; Co -1.86 2.81 0.00; Co -1.86 -2.81 0.00; Co -1.86 0.00 2.81"}}}, "notes_on_the_results": {"doubts": ["With spin, PBEsol puts the guest at the Al vacancy 0.11 eV lower, with moments of up to 1.49 μB. That isn't counted, and the other functionals might gain more."]}, "run_times": ["a perfect crystal, relaxed in r²SCAN in VASP, 4 runs (1 to 2 atoms): 50 to 189 s each on 32 vCPUs (AMD EPYC, Intel Xeon).", "a perfect crystal, relaxed in PBEsol in VASP, 3 runs (1 to 2 atoms): 21 to 140 s each on 32 vCPUs (AMD EPYC).", "a perfect crystal, relaxed in RPBE in VASP, 3 runs (1 to 2 atoms): 27 to 172 s each on 32 vCPUs (AMD EPYC).", "a perfect crystal, relaxed in r²SCAN+rVV10 in VASP, 3 runs (1 to 2 atoms): 52 to 237 s each on 32 vCPUs (AMD EPYC).", "a reference gas, relaxed in r²SCAN in VASP, with its vibrations, 3 runs (2 atoms): 197 to 355 s each on 16 vCPUs (AMD EPYC, Intel Xeon).", "a reference gas, relaxed in PBEsol in VASP, with its vibrations, 3 runs (2 atoms): 142 to 195 s each on 16 vCPUs (AMD EPYC, Intel Xeon).", "a reference gas, relaxed in RPBE in VASP, with its vibrations, 3 runs (2 atoms): 90 to 153 s each on 16 vCPUs (AMD EPYC).", "a reference gas, relaxed in r²SCAN+rVV10 in VASP, with its vibrations, 3 runs (2 atoms): 550 to 829 s each on 16 vCPUs (AMD EPYC).", "single points in r²SCAN and r²SCAN+rVV10 in VASP, with Bader charges by critic2, and r²SCAN's levels on the fine mesh, 8 runs (107 to 109 atoms): 1,360 to 4,938 s each on 32 vCPUs (AMD EPYC, Intel Xeon).", "a PBEsol single point in VASP, on the coarse mesh, 8 runs (107 to 109 atoms): 511 to 1,231 s each on 16 vCPUs (AMD EPYC, Intel Xeon).", "a RPBE single point in VASP, on the coarse mesh, 8 runs (107 to 109 atoms): 492 to 1,247 s each on 16 vCPUs (AMD EPYC, Intel Xeon).", "a search for forms and paths with the learned potential PET-MAD-S 1.6, which only proposes structures (109 atoms): 963 s on 8 vCPUs (Intel Xeon).", "a search for forms and paths with the learned potential PET-OMAD-S 1.0, which only proposes structures (109 atoms): 341 s on 8 vCPUs (AMD EPYC).", "the choice of the next runs, with any further paths from the learned potential PET-MAD-S 1.6, 3 runs: 2 s each on 4 vCPUs (AMD EPYC, Intel Xeon).", "a r²SCAN single point in VASP, to screen a proposed structure, 15 runs (107 to 109 atoms): 506 to 2,698 s each on 16 vCPUs (AMD EPYC, Intel Xeon).", "a r²SCAN relaxation in VASP, with the guest's force constants, 5 runs (108 to 109 atoms): 1,448 to 3,540 s each on 32 vCPUs (AMD EPYC, Intel Xeon).", "a r²SCAN search for a saddle in VASP, with the guest's force constants and a descent to its ends, 2 runs (109 atoms): 2,201 to 5,438 s each on 32 vCPUs (AMD EPYC).", "PBEsol single points in VASP, with and without spin, 4 runs (108 to 109 atoms): 1,453 to 2,341 s each on 16 vCPUs (AMD EPYC, Intel Xeon).", "a search for single sites' forms with the learned potential PET-MAD-S 1.6, which only proposes structures, 2 runs (107 atoms): 185 to 326 s each on 4 vCPUs (AMD EPYC).", "a search for single sites' forms with the learned potential PET-OMat-S 1.0, which only proposes structures, 2 runs (107 atoms): 152 to 244 s each on 4 vCPUs (AMD EPYC).", "a r²SCAN relaxation in VASP, 3 runs (107 atoms): 760 to 1,330 s each on 32 vCPUs (AMD EPYC).", "a search for the guest's forms at a vacancy with the learned potential PET-MAD-S 1.6, which only proposes structures, 4 runs (108 atoms): 112 to 236 s each on 8 vCPUs (AMD EPYC, Intel Xeon).", "a search for the guest's forms at a vacancy with the learned potential PET-OMAD-S 1.0, which only proposes structures, 2 runs (108 atoms): 94 to 96 s each on 8 vCPUs (Intel Xeon)."]}